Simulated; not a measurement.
{"series": "Sn clusters on α-cristobalite SiO₂(101) with 2.4 OSiMe₃ and 2.4 OH per nm²", "what_changes": "the number of atoms", "about": "These values are gathered from the members' own records, and the series may have further members that aren't given here. A pair of members is compared in the methods that have both. The methods disagree on it if two put it in opposite orders, each by more than any stated margin, and it's otherwise too close to tell if one is within that margin. Signs are counted likewise. A percentage is null where the mean size is within the margin. Agreement between methods doesn't show that they're right.", "quantities": [{"quantity": "heaped less flat, for the whole cluster (positive if flat is lower), in eV", "methods_and_checks": ["Slab DFT in our DFT code, on the lowest flat and heaped clusters that a search with learned potentials and DFT found. Each semilocal method relaxed those, and any hybrid's or VASP's values are single points. A positive binding is a gain. One that breaks or much stretches a bond of the slab counts as reacted, and is used only where no other was found, or where most clusters react. A cluster is heaped if an atom sits on top of others, or stands over 1.2 Å above one and clearly further from the slab, so an upright one counts. Any other is called flat, and can be tilted, puckered or even three-dimensional. Either may be a saddle. This method missed our own marks against measurements. In r²SCAN+rVV10, dimers' binding on metals had a median error of 47% (0.09 eV; always guessing the measured median gives 34%), too strong in 6 of 14, with the right sign in 10 of 11 changes over 0.1 eV. Lone atoms' binding, nearly all on metals, had a median error of 26% (0.53 eV; always guessing the measured median gives 15%), too strong in 21 of 26, with the right sign in 48 of 62 changes over 0.1 eV. Whether the flat cluster of six is the lower gave the observed wetting in 50 of 59 pairs, and wrongly said 'wets' in 9 and 'does not wet' in 0, while guessing that metals alone are wetted gets 50. No nitride, silica or passivated face was among these. The search can miss a form's lowest cluster, and the slab, its mesh or a sheet's cell can be too small. A search of twice the effort from another seed, on 25 random pairs whose surface mostly stays intact, ended over 0.1 eV lower for 8 of 129 structures and as much higher for 1 (by at most 1.2 eV, or 11% of that one's binding against free atoms). It found 6 forms that the first hadn't, and missed 3. With a denser mesh (and a metal one layer thicker) or a wider sheet, the binding per atom of 12 clusters of four against free atoms moved by at most 0.09 eV (2%). Heaped less flat moved by at most 0.11 eV (10% of its mean size), but for one case whose new search missed the lowest heap, by 2.0 eV."], "members": [{"member": "2 atoms", "note": "Its heaped form reaches 2.5 Å deeper than the flat one, into the surface or a hollow of it, and so isn't a mound on top. Its own record lists doubts.", "r²SCAN+rVV10": -0.26, "PBEsol": -0.13, "rev-vdW-DF2": -0.18, "HSE06+D3(BJ)": -0.3}, {"member": "3 atoms", "note": "Its flat form's atoms differ in height by 1.6 Å, so that form isn't a level layer. Its heaped form reaches 2.5 Å deeper than the flat one, into the surface or a hollow of it, and so isn't a mound on top. Its own record lists doubts.", "r²SCAN+rVV10": -0.07, "rev-vdW-DF2": -0.11}, {"member": "4 atoms", "note": "Its heaped form reaches 2.8 Å deeper than the flat one, into the surface or a hollow of it, and so isn't a mound on top. Its own record lists doubts.", "r²SCAN+rVV10": -0.1, "PBEsol": 0.08, "rev-vdW-DF2": -0.06, "HSE06+D3(BJ)": -0.2}, {"member": "5 atoms", "note": "Its flat form's atoms differ in height by 1.8 Å, so that form isn't a level layer. Its heaped form reaches 1.7 Å deeper than the flat one, into the surface or a hollow of it, and so isn't a mound on top. Its own record lists doubts.", "r²SCAN+rVV10": -0.66, "rev-vdW-DF2": -0.58}, {"member": "6 atoms", "note": "Its flat form's atoms differ in height by 1.1 Å, so that form isn't a level layer. Its own record lists doubts.", "r²SCAN+rVV10": -1.59, "PBEsol": -1.6, "rev-vdW-DF2": -1.45, "HSE06+D3(BJ)": -1.59}], "agreement": {"margin": 0.05, "all methods": {"on_each_member's_sign": {"agree": 4, "disagree": 1}, "on_each_pair's_order": {"agree": 9, "disagree": 0, "too_close_to_tell": 1}}, "rev-vdW-DF2 against r²SCAN+rVV10": {"on_each_member's_sign": {"agree": 5, "disagree": 0}, "on_each_pair's_order": {"agree": 9, "disagree": 0, "too_close_to_tell": 1}, "mean_difference": 0.06, "mean_absolute_difference_as_percent_of_the_mean_size": 14.2, "mean_absolute_difference_in_changes_between_members_as_percent_of_their_mean_size": 11.1}, "PBEsol against r²SCAN+rVV10": {"on_each_member's_sign": {"agree": 2, "disagree": 1}, "on_each_pair's_order": {"agree": 3, "disagree": 0}, "mean_difference": 0.1, "mean_absolute_difference_as_percent_of_the_mean_size": 16.4, "mean_absolute_difference_in_changes_between_members_as_percent_of_their_mean_size": 12.8}, "HSE06+D3(BJ) against r²SCAN+rVV10": {"on_each_member's_sign": {"agree": 3, "disagree": 0}, "on_each_pair's_order": {"agree": 3, "disagree": 0}, "mean_difference": -0.0467, "mean_absolute_difference_as_percent_of_the_mean_size": 7.2, "mean_absolute_difference_in_changes_between_members_as_percent_of_their_mean_size": 6.7}}}, {"quantity": "binding of the last atom, against a lone adatom, in eV", "methods_and_checks": ["Slab DFT in our DFT code, on the lowest flat and heaped clusters that a search with learned potentials and DFT found. Each semilocal method relaxed those, and any hybrid's or VASP's values are single points. A positive binding is a gain. One that breaks or much stretches a bond of the slab counts as reacted, and is used only where no other was found, or where most clusters react. A cluster is heaped if an atom sits on top of others, or stands over 1.2 Å above one and clearly further from the slab, so an upright one counts. Any other is called flat, and can be tilted, puckered or even three-dimensional. Either may be a saddle. This method missed our own marks against measurements. In r²SCAN+rVV10, dimers' binding on metals had a median error of 47% (0.09 eV; always guessing the measured median gives 34%), too strong in 6 of 14, with the right sign in 10 of 11 changes over 0.1 eV. Lone atoms' binding, nearly all on metals, had a median error of 26% (0.53 eV; always guessing the measured median gives 15%), too strong in 21 of 26, with the right sign in 48 of 62 changes over 0.1 eV. Whether the flat cluster of six is the lower gave the observed wetting in 50 of 59 pairs, and wrongly said 'wets' in 9 and 'does not wet' in 0, while guessing that metals alone are wetted gets 50. No nitride, silica or passivated face was among these. The search can miss a form's lowest cluster, and the slab, its mesh or a sheet's cell can be too small. A search of twice the effort from another seed, on 25 random pairs whose surface mostly stays intact, ended over 0.1 eV lower for 8 of 129 structures and as much higher for 1 (by at most 1.2 eV, or 11% of that one's binding against free atoms). It found 6 forms that the first hadn't, and missed 3. With a denser mesh (and a metal one layer thicker) or a wider sheet, the binding per atom of 12 clusters of four against free atoms moved by at most 0.09 eV (2%). Heaped less flat moved by at most 0.11 eV (10% of its mean size), but for one case whose new search missed the lowest heap, by 2.0 eV."], "members": [{"member": "2 atoms", "note": "In r²SCAN+rVV10 the lone adatom has sunk into the surface, while 1 of the 2 atoms of the cluster that the energies use lies over 1.5 Å higher. So its bindings against lone adatoms include the cost of bringing those up, and don't say how atoms bind when they meet on top of the surface. Its heaped form reaches 2.5 Å deeper than the flat one, into the surface or a hollow of it, and so isn't a mound on top. Its own record lists doubts.", "r²SCAN+rVV10": 1.76, "PBEsol": 2.05, "rev-vdW-DF2": 1.91, "HSE06+D3(BJ)": 1.71}, {"member": "3 atoms", "note": "In r²SCAN+rVV10 the lone adatom has sunk into the surface, while 2 of the 3 atoms of the cluster that the energies use lie over 1.5 Å higher. So its bindings against lone adatoms include the cost of bringing those up, and don't say how atoms bind when they meet on top of the surface. Its flat form's atoms differ in height by 1.6 Å, so that form isn't a level layer. Its heaped form reaches 2.5 Å deeper than the flat one, into the surface or a hollow of it, and so isn't a mound on top. Its own record lists doubts.", "r²SCAN+rVV10": 2.16, "PBEsol": 2.6, "rev-vdW-DF2": 2.32}, {"member": "4 atoms", "note": "In r²SCAN+rVV10 the lone adatom has sunk into the surface, while 3 of the 4 atoms of the cluster that the energies use lie over 1.5 Å higher. So its bindings against lone adatoms include the cost of bringing those up, and don't say how atoms bind when they meet on top of the surface. Its heaped form reaches 2.8 Å deeper than the flat one, into the surface or a hollow of it, and so isn't a mound on top. Its own record lists doubts.", "r²SCAN+rVV10": 2.96, "PBEsol": 3.36, "rev-vdW-DF2": 2.97}, {"member": "5 atoms", "note": "In r²SCAN+rVV10 the lone adatom has sunk into the surface, while 4 of the 5 atoms of the cluster that the energies use lie over 1.5 Å higher. So its bindings against lone adatoms include the cost of bringing those up, and don't say how atoms bind when they meet on top of the surface. Its flat form's atoms differ in height by 1.8 Å, so that form isn't a level layer. Its heaped form reaches 1.7 Å deeper than the flat one, into the surface or a hollow of it, and so isn't a mound on top. Its own record lists doubts.", "r²SCAN+rVV10": 2.61, "PBEsol": 2.96, "rev-vdW-DF2": 2.6}, {"member": "6 atoms", "note": "In r²SCAN+rVV10 the lone adatom has sunk into the surface, while 6 of the 6 atoms of the cluster that the energies use lie over 1.5 Å higher. So its bindings against lone adatoms include the cost of bringing those up, and don't say how atoms bind when they meet on top of the surface. Its flat form's atoms differ in height by 1.1 Å, so that form isn't a level layer. Its own record lists doubts.", "r²SCAN+rVV10": 2.91, "PBEsol": 3.32, "rev-vdW-DF2": 2.89}], "agreement": {"margin": 0.05, "all methods": {"on_each_member's_sign": {"agree": 5, "disagree": 0}, "on_each_pair's_order": {"agree": 9, "disagree": 0, "too_close_to_tell": 1}}, "PBEsol against r²SCAN+rVV10": {"on_each_member's_sign": {"agree": 5, "disagree": 0}, "on_each_pair's_order": {"agree": 9, "disagree": 0, "too_close_to_tell": 1}, "mean_difference": 0.378, "mean_absolute_difference_as_percent_of_the_mean_size": 15.2, "mean_absolute_difference_in_changes_between_members_as_percent_of_their_mean_size": 11.4}, "rev-vdW-DF2 against r²SCAN+rVV10": {"on_each_member's_sign": {"agree": 5, "disagree": 0}, "on_each_pair's_order": {"agree": 9, "disagree": 0, "too_close_to_tell": 1}, "mean_difference": 0.058, "mean_absolute_difference_as_percent_of_the_mean_size": 2.8, "mean_absolute_difference_in_changes_between_members_as_percent_of_their_mean_size": 16.5}}}]}